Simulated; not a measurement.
{"film": "amorphous Ga–Zn oxide (Ga:Zn = 1:2)", "defect": "one H in an oxygen vacancy", "series": "Single H atoms in oxygen vacancies in amorphous Ga–Zn oxide (Ga:Zn = 1:2), from site to site", "method": "Plane-wave PAW DFT in our DFT code, at the one k-point (¼, ¼, ¼) and at the film's own fixed lattice. r²SCAN found the structures, with the middle of a smooth cutoff at 330 eV in the searches and then at 540 eV. HSE06, DD-PBE0 and HISS are single points at those structures, at 510 eV. DD-PBE0 has 1/ε∞ = 0.302 of exact exchange, by the film's calculated ε∞, and HISS is a double range-separated hybrid. An even number of electrons was relaxed without spin, and then tested for a lower magnetic state in r²SCAN, but in the hybrids only at saddles with a narrow gap. \"HSE06, relaxed\" is no single point, but has each structure converged again in HSE06. At each charge DFT relaxed starting structures about the site, and for a full shell that stayed there a learned potential proposed more. The lowest form at the site was taken, which needn't be the lowest in the cell. Where hops were searched, it then settled, step by step, into any lower minimum that it reaches with its electrons kept, either over less than 0.2 eV or, if that minimum is no hop away, by a way no higher than its lowest hop. Values are for the settled form unless they say otherwise. Only forms with the H on metal were searched, and a hydroxyl beside trapped electrons may lie lower. Further electrons count as the defect's if a metal within 4.2 Å of the H has a good share of them, so their trap may be a new bond beside it. Some starts at −1 moved metals or an O by 1 to 3 Å to make room for one, and how fast such a form arises is unknown. The learned potential followed up only the first round of those starts, and only where that gave a new or lower form. A hop moves an O or H by over 1.5 Å to another site, or changes what an H is bonded to. It keeps any trapped electrons at every minimum and saddle on its way, and in r²SCAN has a barrier back of at least 0.15 eV. Its barrier is r²SCAN's highest saddle over the start, with no zero-point energy or correction for images. Where it has several, those within 0.1 eV of that one were tested too, and some lower ones, as where its prefactor is large. Its rate adds the waiting time over any of them that lengthens the wait by a quarter or more in some method. An untested one may still be the slowest. A rate is along that one way, and counts no time in any minimum but the start. A hop's end may fall further. A single hop may be undone, so these aren't the activation energies of diffusion. Climbing-image nudged elastic bands (NEBs) ran towards the likeliest neighbouring minima. A saddle was sought at each hump, and any that converged was relaxed down both sides, until saddles, or NEBs with no hump, joined the two ends, or a few rounds had run. The lowest hops found are given, with each sort of end in turn. Rates are from harmonic transition-state theory with quantum modes and no thermal expansion, times Skodje and Truhlar's tunnelling factor for a parabolic barrier. A prefactor is one saddle's rate divided by exp(−barrier/kT), so it includes the zero-point energy, which the barrier leaves out. Every method's rate has r²SCAN's prefactor, in which any other mode within 15 cm⁻¹ of zero counts as 15. The modes are the whole cell's, at the lower cutoff. Structures and charges are r²SCAN's. In, Ga and Zn count as bonded to O within 2.65, 2.35 and 2.5 Å, and to H within 2.45, 2.2 and 2.25. A bond to O is broken or made if it passes that by 0.15 Å on both sides. Coordinates are in Å from the O, the vacant site, the H or the middle of two H.", "film's_making": "The film is modelled by 7 cubic, periodic and stoichiometric cells of 156 atoms, with no surface and no hydrogen of their own. A learned potential cooled each from a melt, at 30 K/ps from 1,900 to 700 K, at no pressure. Most compositions were cooled more slowly, but those like this one then tend to crystallise. 1 more of this film's cells was dropped for beginning to crystallise. r²SCAN relaxed the cells to zero pressure, though a cube keeps a shear stress of about 1 GPa, and aged them: it put a vacancy (neutral, and +2) or a proton at each O, or a hydride beside each metal atom, relaxed, undid that and relaxed again, and kept any form that was over 0.04 eV lower with no O–O or metal–metal bond. A wider search can still find lower ones. A sputtered or ALD film isn't made so, and its structure may differ.", "known_errors": "At 34 sites r²SCAN's search was repeated with twice the effort and another seed. Of their 50 lowest barriers, 37 stayed within 0.05 eV. The rest moved by a median of 24%, and three several-fold, mostly as the defect began in another form. At the full cutoff and with opposite finite differences, 12 hops' r²SCAN prefactors moved by 0.08 of a decade (root mean square; 20%), but the harmonic approximation itself wasn't tested. Converged again in cells eight times as large, in r²SCAN at the lower cutoff, 61 barriers moved by 0.10 eV (root mean square; 12% of their mean), and most where the defect rearranges the film widely. Nine more had saddles whose filled level lay over r²SCAN's conduction edge or within 0.3 eV of it, and at least four of those ionised. Even with their electrons kept at the defect, the nine fell by 25% on average (17% in HSE06 at those structures), and two by over 75%. At the same structures, 31 r²SCAN barriers differed in VASP by 0.05 eV (root mean square; 6%). Against the RPA at the same structures, 36 barriers of defects with H were on average 12% lower in r²SCAN, and 7 to 8% in HSE06 and DD-PBE0, while HISS's scattered by 12%. For 24 of bare vacancies, the root mean square difference was 5% in HSE06 and DD-PBE0, 10% in r²SCAN and 14% in HISS.", "lab_check": "We found no measured barrier or rate that is known to be this defect's, so these values are unchecked. Models of films' anneals and transistors' drift that were built on like calculations have missed their tests against measurements.", "cell": {"atoms": "Ga24 Zn48 O84", "side_Å": 12.61, "film's_density_g/cm³": 5.14}, "site": "cell 3, site 113 (GaZn3), an O that was chosen at random, apart from its cell's others", "charges": [{"charge": "+1", "start": {"vacant_O_site_in_the_perfect_film": {"its_metals_(and_how_many_O_each_has)": "Ga at 1.92 Å (4 O), Zn at 1.96 Å (4 O), Zn at 1.99 Å (4 O), Zn at 2.09 Å (4 O)", "Bader_charge_e": -1.29, "electron's_potential_energy_over_the_mean_at_O_eV": -0.62}, "hydrogen_is": "H on metal", "hydrogen": [{"nearest_O_Å": 2.863, "its_metals": "Zn at 1.65 Å (3 O), Zn at 1.66 Å (3 O)", "Bader_charge_e": -0.4}]}, "search": "36 relaxations at neighbouring places, 30 NEBs and 33 saddles", "hops": [{"hop": "from H on metal to a hydroxyl", "saddles_on_the_way": 1, "H_moves_Å": [4.41], "film's_change": {"furthest_move": "Zn by 1.01 Å", "move_over_0.5_Å": "1 Zn", "bonds_made": "1 Zn–O"}, "saddle": {"its_unstable_mode_moves_most": "H", "hydrogen": [{"nearest_O_Å": 1.435, "next_O_Å": 2.62, "between_those_O_Å": 2.89, "nearest_O's_metals": "Ga at 1.80 Å (4 O), Ga at 1.81 Å (4 O)", "its_metals": "Zn at 1.75 Å (3 O), Zn at 1.76 Å (3 O)", "Bader_charge_e": 0.0}], "atoms_within_3.5_Å_of_the_moving_H_xyz": "H 0.00 0.00 0.00; O -0.71 1.00 0.75; Zn 1.72 -0.24 0.24; Zn -0.29 -1.63 -0.60; Ga -2.33 0.23 0.99; Ga 0.30 2.48 0.54; O -2.13 -1.48 0.33; O 1.34 -0.70 2.15; O 2.04 1.83 0.62; O 0.22 2.96 -1.22; O -1.09 -1.87 -2.38; Ga 0.31 2.01 -2.77"}, "end": {"hydrogen_is": "a hydroxyl", "hydrogen": [{"nearest_O_Å": 0.997, "next_O_Å": 1.72, "between_those_O_Å": 2.71, "nearest_O's_metals": "Ga at 1.94 Å (4 O), Zn at 2.13 Å (4 O), Zn at 2.27 Å (5 O)", "Bader_charge_e": 0.61}], "trapped_electrons": {"of_the_highest_filled_level": "Zn with 3 O has 15% (and gains 0.46 e), Zn with 3 O has 13% (and gains 0.42 e), Zn with 3 O has 12% (and gains 0.31 e)", "closest_of_those_metals": "Zn–Zn at 2.41 Å, against 2.91 in the perfect film"}}, "end_over_the_start_eV": {"r²SCAN": -0.58, "HSE06": -0.59, "DD-PBE0": -0.52, "HISS": -0.37, "HSE06, relaxed": -0.59}, "barrier_eV": {"r²SCAN": 1.38, "HSE06": 1.5, "DD-PBE0": 1.61, "HISS": 1.84, "HSE06, relaxed": 1.5}, "barrier's_range_across_methods": {"eV": 0.46, "percent_of_their_mean": 29}, "notes": ["It has no rates, as the start or the saddle has another imaginary mode, or the saddle none."]}, {"hop": "from H on metal to a hydroxyl", "saddles_on_the_way": 1, "H_moves_Å": [2.58], "film's_change": {"furthest_move": "Zn by 1.10 Å", "move_over_0.5_Å": "2 Zn and 1 O", "bonds_broken": "2 Zn–O", "bonds_made": "1 Zn–O"}, "saddle": {"its_unstable_mode_moves_most": "H", "hydrogen": [{"nearest_O_Å": 1.494, "its_metals": "Zn at 1.71 Å (3 O), Zn at 2.16 Å (4 O)", "Bader_charge_e": 0.04}], "atoms_within_3.5_Å_of_the_moving_H_xyz": "H 0.00 0.00 0.00; O 1.45 0.13 -0.36; Zn -1.06 0.50 1.24; Zn 0.98 -1.78 -0.74; Zn -2.29 -1.11 -0.07; Zn 1.39 1.29 -1.91; O 0.94 -2.32 1.06; O -0.08 2.48 1.27; O 0.09 -1.68 -2.40; Zn 2.82 -0.35 0.99; O -0.89 -0.19 3.00; Zn 0.55 -1.48 2.97; Zn 1.31 1.84 2.49; O 2.01 0.00 2.73; O -0.24 1.81 -2.87; O -2.69 1.64 1.47", "imaginary_wavenumber_cm⁻¹": 1171}, "end": {"hydrogen_is": "a hydroxyl", "hydrogen": [{"nearest_O_Å": 0.981, "next_O_Å": 1.92, "between_those_O_Å": 2.89, "nearest_O's_metals": "Zn at 2.04 Å (3 O), Zn at 2.05 Å (4 O), Zn at 2.07 Å (4 O)", "Bader_charge_e": 0.59}], "trapped_electrons": {"of_the_highest_filled_level": "Zn with 2 O has 13% (and gains 0.43 e), Zn with 3 O has 12% (and gains 0.36 e), Zn with 3 O has 12% (and gains 0.41 e)", "closest_of_those_metals": "Zn–Zn at 2.37 Å, against 2.91 in the perfect film"}}, "end_over_the_start_eV": {"r²SCAN": -0.32, "HSE06": -0.33, "DD-PBE0": -0.27, "HISS": -0.15, "HSE06, relaxed": -0.33}, "barrier_eV": {"r²SCAN": 1.4, "HSE06": 1.55, "DD-PBE0": 1.66, "HISS": 1.88, "HSE06, relaxed": 1.55}, "barrier's_range_across_methods": {"eV": 0.48, "percent_of_their_mean": 30}, "zero-point_change_eV": -0.11, "rates": {"100 °C": {"prefactor_THz": 340.0, "log10_of_the_rate_per_second": {"r²SCAN": -4.4, "HSE06": -6.5, "DD-PBE0": -7.8, "HISS": -10.8, "HSE06, relaxed": -6.4}, "range_in_decades": 6.4, "H's_rate_over_D's": 3.6}, "250 °C": {"prefactor_THz": 110.0, "log10_of_the_rate_per_second": {"r²SCAN": 0.5, "HSE06": -0.9, "DD-PBE0": -1.9, "HISS": -4.0, "HSE06, relaxed": -0.9}, "range_in_decades": 4.6, "H's_rate_over_D's": 2.2}, "400 °C": {"prefactor_THz": 66.0, "log10_of_the_rate_per_second": {"r²SCAN": 3.3, "HSE06": 2.2, "DD-PBE0": 1.4, "HISS": -0.2, "HSE06, relaxed": 2.2}, "range_in_decades": 3.6, "H's_rate_over_D's": 1.8}}}, {"hop": "from H on metal to a hydroxyl", "saddles_on_the_way": 1, "H_moves_Å": [2.72], "film's_change": {"furthest_move": "Zn by 0.99 Å", "move_over_0.5_Å": "2 Zn and 1 O", "bonds_broken": "2 Zn–O"}, "saddle": {"its_unstable_mode_moves_most": "H", "hydrogen": [{"nearest_O_Å": 1.576, "its_metals": "Zn at 1.82 Å (3 O), Zn at 1.97 Å (3 O), Zn at 2.24 Å (3 O)", "Bader_charge_e": -0.04}], "atoms_within_3.5_Å_of_the_moving_H_xyz": "H 0.00 0.00 0.00; O 0.43 0.95 -1.18; Zn -0.13 0.16 1.81; Zn 1.31 -1.46 0.27; Zn -1.48 -1.56 0.63; Ga -0.92 2.13 -1.30; Zn 2.41 0.93 -1.07; O 1.00 -2.15 -1.49; O 2.84 -0.32 0.29; O 0.84 2.06 1.93; O -1.74 1.26 2.19; O -2.29 -1.73 -1.10; O -2.49 1.23 -1.82; O -1.16 3.27 0.12; Zn -0.62 -2.53 -2.30; Ga -0.88 2.81 1.86", "imaginary_wavenumber_cm⁻¹": 1104}, "end": {"hydrogen_is": "a hydroxyl", "hydrogen": [{"nearest_O_Å": 0.991, "next_O_Å": 1.84, "between_those_O_Å": 2.8, "nearest_O's_metals": "Ga at 1.87 Å (4 O), Zn at 2.20 Å (4 O)", "Bader_charge_e": 0.62}], "trapped_electrons": {"of_the_highest_filled_level": "Zn with 3 O has 16% (and gains 0.45 e), Zn with 3 O has 14% (and gains 0.42 e), Zn with 3 O has 13% (and gains 0.30 e)", "closest_of_those_metals": "Zn–Zn at 2.39 Å, against 2.91 in the perfect film"}}, "end_over_the_start_eV": {"r²SCAN": -0.03, "HSE06": -0.02, "DD-PBE0": 0.06, "HISS": 0.2, "HSE06, relaxed": -0.02}, "barrier_eV": {"r²SCAN": 1.49, "HSE06": 1.61, "DD-PBE0": 1.73, "HISS": 1.91, "HSE06, relaxed": 1.6}, "barrier's_range_across_methods": {"eV": 0.42, "percent_of_their_mean": 25}, "zero-point_change_eV": -0.11, "rates": {"100 °C": {"prefactor_THz": 180.0, "log10_of_the_rate_per_second": {"r²SCAN": -5.9, "HSE06": -7.5, "DD-PBE0": -9.2, "HISS": -11.6, "HSE06, relaxed": -7.4}, "range_in_decades": 5.6, "H's_rate_over_D's": 3.5}, "250 °C": {"prefactor_THz": 58.0, "log10_of_the_rate_per_second": {"r²SCAN": -0.6, "HSE06": -1.8, "DD-PBE0": -2.9, "HISS": -4.7, "HSE06, relaxed": -1.7}, "range_in_decades": 4.0, "H's_rate_over_D's": 2.2}, "400 °C": {"prefactor_THz": 36.0, "log10_of_the_rate_per_second": {"r²SCAN": 2.4, "HSE06": 1.5, "DD-PBE0": 0.6, "HISS": -0.8, "HSE06, relaxed": 1.6}, "range_in_decades": 3.1, "H's_rate_over_D's": 1.8}}}]}], "note_on_the_runs": "A run of rough relaxations has up to four, with the time of all and the steps of the longest.", "run_times": ["rough r²SCAN relaxations of a search, in our DFT code, 9 runs (156 atoms): 509 to 1,029 s each on 4 vCPUs (AMD EPYC, Intel Xeon).", "rough r²SCAN bands, with their saddles and descents, in our DFT code, 30 runs (156 atoms): 264 to 8,680 s each on 4 vCPUs (AMD EPYC, Intel Xeon).", "r²SCAN saddle search and single point, in our DFT code, 3 runs (156 atoms): 257 to 586 s each on 8 vCPUs (Intel Xeon).", "single points in HSE06, DD-PBE0, HISS, with the search for lower states, in our DFT code, 6 runs (156 atoms): 44 to 68 s each on one H100.", "HSE06 saddle search and single point, in our DFT code, 3 runs (156 atoms): 28 to 30 s each on one H100.", "r²SCAN relaxation and single point, in our DFT code, 3 runs (156 atoms): 270 to 320 s each on 8 vCPUs (Intel Xeon).", "HSE06 relaxation and single point, in our DFT code, 3 runs (156 atoms): 23 to 29 s each on one H100.", "the whole cell's rough r²SCAN force constants, by finite differences, in our DFT code, 4 runs (156 atoms): 148 to 193 s each on one H100."]}